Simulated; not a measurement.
{"film": "amorphous In–Ga–Zn oxide (In:Ga:Zn = 2:1:1)", "defect": "an added N₂ molecule", "series": "N₂ molecules in amorphous In–Ga–Zn oxide (In:Ga:Zn = 2:1:1), from site to site", "method": "Plane-wave PAW DFT in our DFT code, at the one k-point (¼, ¼, ¼) and at the film's own fixed lattice. r²SCAN found the structures, with the middle of a smooth cutoff at 330 eV in the searches and then at 540 eV. HSE06, DD-PBE0 and HISS are single points at those structures, at 510 eV. DD-PBE0 has 1/ε∞ = 0.267 of exact exchange, by the film's calculated ε∞, and HISS is a double range-separated hybrid. An even number of electrons was relaxed without spin, and then tested for a lower magnetic state in r²SCAN, but not in the hybrids. \"HSE06, relaxed\" is no single point, but has each structure converged again in HSE06. At each charge DFT relaxed starting structures about the site. Where a first round of those gave a form of the wanted sort, with an even number of electrons, a learned potential proposed more. The lowest form of that sort was taken, which needn't be the lowest in the cell. Where hops were searched, it then settled, step by step, into any lower minimum that it reaches with its charge kept, either over less than 0.2 eV or, if that minimum is no hop away, by a way no higher than its lowest hop. The film wasn't annealed about it. Only whole, neutral N₂ was searched. The first starts lay within about 3.5 Å of the chosen O, and were followed wherever they relaxed to. No dispersion correction was added, which would lower a molecule's energy in the film. Its turning and rattling are treated as harmonic vibrations, which is crude in a wide void. A hop moves the defect by over 1.5 Å, or changes which anions are bonded to each other. It keeps its charge all the way, and in r²SCAN has a barrier back of at least 0.15 eV. Ways on which the charge leaves for a band weren't aimed at, and don't count. A hop may only cross the void that it's in, and leaving that can take several times as much, so the lowest doesn't show how mobile it is. It starts beside its cell's widest void, so the barriers to leaving that are probably higher than those between narrower places. A hop's barrier is r²SCAN's highest saddle over the start, with no zero-point energy or correction for images. Where it has several, those within 0.1 eV of that one were tested too, and some lower ones, as where its prefactor is large. Its rate adds the waiting time over any of them that lengthens the wait by a quarter or more in some method. An untested one may still be the slowest. A rate is along that one way, and counts no time in any minimum but the start. A hop's end may fall further. A single hop may be undone, so these aren't the activation energies of diffusion. Climbing-image nudged elastic bands (NEBs) ran towards the likeliest neighbouring minima. A saddle was sought at each hump, and any that converged was relaxed down both sides, until saddles, or NEBs with no hump, joined the two ends, or a few rounds had run. The lowest hops found are given, with each sort of end in turn. Rates are from harmonic transition-state theory with quantum modes and no thermal expansion, times Skodje and Truhlar's tunnelling factor for a parabolic barrier. A prefactor is one saddle's rate divided by exp(−barrier/kT), so it includes the zero-point energy, which the barrier leaves out. Every method's rate has r²SCAN's prefactor, in which any other mode within 15 cm⁻¹ of zero counts as 15. The modes are the whole cell's, at the lower cutoff. Structures and charges are r²SCAN's. A way that was still unjoined after a few rounds of NEBs was dropped, unless those put it under every joined hop, in which case more were run. In, Ga and Zn count as bonded to O, F or N within 2.65, 2.35 and 2.5 Å, and to Cl within 0.35 more. Two anions are bonded within 2.1 Å, or 2.3 with Cl. A metal's count of O leaves out an added O₂. Its bond to O is broken or made if it passes that length by 0.15 Å on both sides.", "film's_making": "The film is modelled by 8 cubic, periodic and stoichiometric cells of 171 atoms, with no surface and no hydrogen of their own. A learned potential cooled each from a melt, at 10 K/ps from 1,900 to 700 K, at no pressure. r²SCAN relaxed the cells to zero pressure, though a cube keeps a shear stress of about 1 GPa, and aged them: it put a vacancy (neutral, and +2) or a proton at each O, or a hydride beside each metal atom, relaxed, undid that and relaxed again, and kept any form that was over 0.04 eV lower with no O–O or metal–metal bond. A wider search can still find lower ones. A sputtered or ALD film isn't made so, and its structure may differ.", "known_errors": "At 14 sites of seven such defects in two compositions, r²SCAN's search was repeated with about twice the starts and paths. Two, of F and Cl in an O's place, found lower starts and hadn't ended. Of the others' 14 lowest barriers, eight stayed within 0.05 eV, and six fell, by 3 to 23%, so a lower hop is often missed. Converged again in cells four times as large, in r²SCAN at the lower cutoff, 13 barriers moved by 0.06 eV (root mean square; 4% of their mean), and one of them by about 20%. Another, which moves 26 atoms, didn't converge there. At the same structures, 94 r²SCAN barriers, none of them O₂'s, differed in VASP by 0.05 eV (root mean square; 4% of their mean), and the oxide ion's by 9%. Against the RPA at the same structures, 131 barriers of F, Cl, N₂ and the oxide ion differed by 8% in r²SCAN, 4% in HSE06, 5% in DD-PBE0 and 14% in HISS (root mean squares, over their mean of 1.3 eV). These defects' prefactors weren't tested, and nor was the harmonic approximation.", "lab_check": "We know of no measured barrier or rate that is surely this defect's, so these values are unchecked.", "cell": {"atoms": "In36 Ga18 Zn18 O99", "side_Å": 13.0, "film's_density_g/cm³": 6.1}, "site": "cell 6, site 132, an O that was chosen beside its cell's widest void", "charges": [{"charge": "0", "start": {"it_is": "an N₂ molecule", "bonds": ["N–N at 1.097 Å"], "its_anions": [{"atom": "N", "its_metals_(and_how_many_O_each_has)": "In at 2.43 Å (5 O)", "Bader_charge_e": -0.1}, {"atom": "N", "its_metals_(and_how_many_O_each_has)": "none", "Bader_charge_e": -0.03}]}, "search": "12 relaxations at neighbouring places, 7 NEBs and 7 saddles, some of which may be the same", "hops": [{"hop": "N₂ moves to another place", "its_move_Å": 2.2, "saddles_on_the_way": 1, "film's_change": {"furthest_move": "N by 2.97 Å", "move_over_0.5_Å": "2 N, 3 O and 1 Zn", "bonds_broken": "1 In–O", "bonds_made": "2 Ga–O and 1 Zn–O"}, "saddle": {"its_unstable_mode_moves_most": "N", "bonds": ["N–N at 1.104 Å"], "its_anions": [{"atom": "N", "its_metals_(and_how_many_O_each_has)": "none", "Bader_charge_e": -0.05}, {"atom": "N", "its_metals_(and_how_many_O_each_has)": "In at 2.57 Å (5 O)", "Bader_charge_e": -0.09}], "atoms_within_3.5_Å_of_the_moving_N_xyz": "N 0.00 0.00 0.00; N 0.17 -0.98 -0.48; O -0.34 -0.19 2.35; O 1.17 1.66 -1.36; In 0.23 0.30 -2.70; In -0.75 -2.15 1.81; In -1.39 1.64 2.11; Ga -0.32 2.77 -1.27; O -1.02 2.88 0.40; O -2.07 -1.52 -1.74; Ga 1.40 0.26 2.84; Zn -3.15 -0.59 -0.58; O -1.28 1.73 -2.50; O 2.94 0.07 1.82; O 2.25 -2.66 -0.22", "imaginary_wavenumber_cm⁻¹": 70}, "end": {"it_is": "an N₂ molecule", "bonds": ["N–N at 1.098 Å"], "its_anions": [{"atom": "N", "its_metals_(and_how_many_O_each_has)": "In at 2.37 Å (5 O)", "Bader_charge_e": -0.12}, {"atom": "N", "its_metals_(and_how_many_O_each_has)": "none", "Bader_charge_e": 0.01}]}, "end_over_the_start_eV": {"r²SCAN": 0.08, "HSE06": 0.11, "DD-PBE0": 0.1, "HISS": 0.09, "HSE06, relaxed": 0.09}, "barrier_eV": {"r²SCAN": 0.44, "HSE06": 0.4, "DD-PBE0": 0.39, "HISS": 0.34, "HSE06, relaxed": 0.39}, "barrier's_range_across_methods": {"eV": 0.1, "percent_of_their_mean": 25}, "zero-point_change_eV": 0.03, "rates": {"100 °C": {"prefactor_THz": 1.3, "log10_of_the_rate_per_second": {"r²SCAN": 6.2, "HSE06": 6.8, "DD-PBE0": 6.8, "HISS": 7.5, "HSE06, relaxed": 6.8}, "range_in_decades": 1.3}, "250 °C": {"prefactor_THz": 1.5, "log10_of_the_rate_per_second": {"r²SCAN": 7.9, "HSE06": 8.4, "DD-PBE0": 8.4, "HISS": 8.9, "HSE06, relaxed": 8.4}, "range_in_decades": 0.9}, "400 °C": {"prefactor_THz": 1.6, "log10_of_the_rate_per_second": {"r²SCAN": 8.9, "HSE06": 9.2, "DD-PBE0": 9.3, "HISS": 9.6, "HSE06, relaxed": 9.3}, "range_in_decades": 0.7}}}], "barriers_of_the_other_hops_that_were_found,_in_r²SCAN_at_the_lower_cutoff_eV": [3.57]}], "note_on_the_runs": "A run of rough relaxations has up to four, with the time of all and the steps of the longest.", "run_times": ["rough r²SCAN relaxations of a search, in our DFT code, 3 runs (173 atoms): 445 to 929 s each on 4 vCPUs (AMD EPYC, Intel Xeon).", "rough r²SCAN bands, with their saddles and descents, in our DFT code, 7 runs (173 atoms): 1,050 to 9,533 s each on 4 vCPUs (AMD EPYC, Intel Xeon).", "r²SCAN saddle search and single point, in our DFT code (173 atoms): 592 s on 8 vCPUs (Intel Xeon).", "single points in HSE06, DD-PBE0, HISS, with the search for lower states, in our DFT code (173 atoms): 1,225 s on 16 vCPUs (Intel Xeon).", "HSE06 saddle search and single point, in our DFT code (173 atoms): 1,886 s on 16 vCPUs (Intel Xeon).", "r²SCAN relaxation and single point, in our DFT code (173 atoms): 530 s on 8 vCPUs (Intel Xeon).", "single points in HSE06, DD-PBE0, HISS, with the search for lower states, in our DFT code (173 atoms): 54 s on one H100.", "HSE06 relaxation and single point, in our DFT code (173 atoms): 25 s on one H100.", "the whole cell's rough r²SCAN force constants, by finite differences, in our DFT code, 2 runs (173 atoms): 18,316 to 21,780 s each on 4 vCPUs (Intel Xeon)."]}